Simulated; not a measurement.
{"material": "R-3m KYS₂(10-14) on I-42d MgSiAs₂(001)", "family": "junctions of semiconductors and insulators", "design": {"substrate": "MgSiAs2", "film": "KYS2", "fit": 1}, "method": "One abrupt interface between two stoichiometric slabs in vacuum, at 0 K, with the film strained to the substrate. Indices are on the axes of each space group's standard setting. Each crystal was relaxed beforehand in r²SCAN+rVV10 in VASP. The learned potential PET-MAD ranked its faces and endings, and with D3 chose the arrangement, and but for magnetic metals and some other magnets set the film's thinning and inner displacements and each slab's far face, which DFT holds as they are. r²SCAN+rVV10 in our DFT code (PAW, 480 eV, dipole correction) relaxed up to 6 Å on each side of the interface, and the same atoms of each slab alone, for up to three pairs of endings. The values are those of the pair with the highest work of separation less the cost of its two cuts, which is the potential's less what the bare slabs gain in DFT. Band edges are those of the unstrained bulk crystals in HSE06, plus any spin–orbit shift from r²SCAN in VASP, lined up by the atoms' potentials in each slab's middle, and followed to the interface along any field there.", "check_against_measurements": {"summary": "The valence offsets were compared with published measurements on 103 pairs, whatever face was measured, and the conduction offsets on 40, many of them derived from measured gaps. They were 0.91 and 0.93 eV off (root mean square). Half of the valence offsets were within 0.38 eV, but 19 missed by over 1 eV, and the worst by 3.9 eV. Sorted afterwards, those with a face that is said to be made neutral by a partly filled plane, or with a warning of a field, did no better than predicting no change, and those with a gap of over 6 eV were about 1.2 eV off. The work and the dipole are unchecked. About a fifth of the library was added after this comparison: most of its magnets, ordered alloys and semimetals, every crystal of over 24 atoms, and those with Pr, Nd or a noble gas.", "properties": {"valence offset": {"bar": "missed, with a mean error in a change of 0.92 eV, against a bar of 0.35 and 1.76 for predicting no change", "least_change_taken_as_resolved": "0.95 eV"}, "conduction offset": {"bar": "missed, with a mean error in a change of 0.70 eV, against a bar of 0.35 and 1.42 for predicting no change", "least_change_taken_as_resolved": "0.95 eV"}}}, "known_limit": "Our DFT code often warns that a k-mesh, which is shifted off Γ, lacks the crystal's symmetry. For 107 bulk crystals with that warning, the HSE06 gaps were within 0.1 eV of VASP's. Its effect on the slabs is untested.", "warnings": ["Nothing tests how far the two crystals would react in time, or whether this interface could be grown. Other faces, endings or oxygen contents can give very different values."], "caution": "Some of these results are doubtful; see the notes after them.", "substrate": {"formula": "MgSiAs2", "space_group": "I-42d", "lattice_lengths_A": [5.901, 5.901, 10.67], "face": "(001)", "cells_in_the_ending": 1, "outer_planes_before_relaxing": "As, MgSi at 1.3 Å, As₂ at 2.7 Å (the cut goes through a plane of As₂, and leaves it partly filled, with As)", "on_the_relaxed_bare_face": "each element's outermost atom lies at a depth of 0.0 Å for As, 1.2 Å for Mg and 1.7 Å for Si", "hse06_gap_eV": 1.76, "r2scan_rvv10_gap_without_spin_orbit_coupling_eV": 1.47, "spin_orbit_coupling_included": true, "bare_ionisation_energy_eV": 5.27, "bare_electron_affinity_eV": 3.51}, "film": {"formula": "KYS2", "space_group": "R-3m", "lattice_lengths_A": [4.027, 4.027, 21.817], "face": "(10-14)", "cells_in_the_ending": 1, "outer_planes_before_relaxing": "KYS, S at 0.4 Å, KYS at 3.1 Å", "on_the_relaxed_bare_face": "each element's outermost atom lies at a depth of 0.0 Å for K, 0.0 Å for S and 0.4 Å for Y", "note": "The lattice lengths are the unstrained crystal's, and the bare levels the strained film's.", "hse06_gap_eV": 3.25, "r2scan_rvv10_gap_without_spin_orbit_coupling_eV": 2.68, "spin_orbit_coupling_included": true, "bare_ionisation_energy_eV": 5.42, "bare_electron_affinity_eV": 2.17}, "fit": "2 cells of KYS₂(10-14) on 2 of MgSiAs₂(001), with [20-2-1] along [110], in 69.6 Å² and 128 atoms; the film is strained by +3.6% and −3.3% in the plane and +0.3% along its normal", "values": {"valence_offset_eV": -1.62, "conduction_offset_eV": -0.13, "work_of_separation_J_per_m2": 0.76, "shortest_distance_across_A": 2.28, "interface_dipole_eV": -1.47, "alignment": "between types I and II, as the two conduction edges are nearly level"}, "standard_errors": {}, "definitions": {"valence_offset_eV": "The film's valence edge less the substrate's.", "conduction_offset_eV": "The film's conduction edge less the substrate's.", "work_of_separation_J_per_m2": "The energy to part the interface into two relaxed slabs, with the film still strained.", "shortest_distance_across_A": "The shortest distance between an atom of the substrate and one of the film.", "interface_dipole_eV": "How far joining raises the film's levels against the substrate's, from where a common vacuum level puts them."}, "search": ["the learned potential PET-MAD, with D3's dispersion, relaxed 32 placings, and has a work of separation of 0.75 J/m² for this one", "MgSiAs₂ ends, before relaxing and in one cell of its face, in As, MgSi at 1.3 Å, As₂ at 2.7 Å (the cut goes through a plane of As₂, and leaves it partly filled, with As)", "KYS₂ ends, before relaxing and in one cell of its face, in KYS, S at 0.4 Å, KYS at 3.1 Å"], "other_endings": [], "bonding": "shortest distance across 2.28 Å (S–As, the film's atom first); contacts within 1.17 times their covalent radii and 0.7 Å of both atoms' shortest: S–As 1.4 per nm² at 2.28 Å, S–Mg 2.9 per nm² at 2.53–2.60 Å, Y–As 1.4 per nm² at 3.02 Å, K–As 1.4 per nm² at 3.12 Å, K–Si 1.4 per nm² at 3.50 Å", "structure": {"cell_A": [[5.901, 5.901, 0.0], [-5.901, 5.901, 0.0], [0.0, 0.0, 57.6]], "symbols": "As Mg Si As As Mg Si As As Mg Si As As Mg Si As As Mg Si As As Mg Si As As Mg Si As As Mg Si As As Mg Si As As Mg Si As As Mg Si As As Mg Si As As Mg Si As As Mg Si As As Mg Si As As Mg Si As As Mg Si As As Mg Si As S K Y S S K Y S S K Y S S K Y S S K Y S S K Y S S K Y S S K Y S S K Y S S K Y S S K Y S S K Y S S K Y S S K Y S", "substrate_atoms": 72, "positions_from_the_learned_potential_A": [[1.15, 3.68, 6.97], [-5.56, 5.65, 8.39], [2.47, 3.3, 8.67], [-4.2, 7.34, 9.83], [4.2, 4.5, 9.74], [-0.06, 2.93, 11.09], [-2.93, 5.9, 11.2], [-1.48, 7.18, 12.52], [1.45, 4.61, 12.46], [2.95, 2.95, 13.82], [0.0, 0.0, 13.82], [-1.26, 10.33, 15.15], [1.26, 1.48, 15.15], [-2.95, 5.9, 16.49], [0.0, 2.95, 16.49], [1.48, 4.21, 17.82], [-1.48, 7.59, 17.82], [0.0, 0.0, 19.15], [2.95, 2.95, 19.15], [-4.21, 7.38, 20.49], [4.21, 4.43, 20.49], [0.0, 2.95, 21.82], [-2.95, 5.9, 21.82], [-1.48, 7.16, 23.15], [1.48, 4.64, 23.15], [2.95, 2.95, 24.49], [0.0, 0.0, 24.49], [-1.25, 10.28, 25.77], [1.23, 1.52, 25.86], [-3.05, 5.87, 27.2], [-0.08, 3.01, 27.21], [1.44, 4.21, 28.64], [-1.19, 7.37, 28.36], [-5.36, 6.29, 29.85], [-3.41, 8.08, 29.28], [-1.54, 8.55, 30.55], [1.15, 9.58, 6.97], [0.34, 5.65, 8.39], [2.47, 9.2, 8.67], [1.7, 7.34, 9.83], [-1.7, 4.5, 9.74], [-0.06, 8.84, 11.09], [2.97, 5.9, 11.2], [4.43, 7.18, 12.52], [-4.45, 4.61, 12.46], [-2.95, 2.95, 13.82], [0.0, 5.9, 13.82], [-1.26, 4.43, 15.15], [1.26, 7.38, 15.15], [2.95, 5.9, 16.49], [0.0, 8.85, 16.49], [1.48, 10.11, 17.82], [-1.48, 1.69, 17.82], [0.0, 5.9, 19.15], [-2.95, 2.95, 19.15], [1.69, 7.38, 20.49], [-1.69, 4.43, 20.49], [0.0, 8.85, 21.82], [2.95, 5.9, 21.82], [4.43, 7.16, 23.15], [-4.43, 4.64, 23.15], [-2.95, 2.95, 24.49], [0.0, 5.9, 24.49], [-1.32, 4.45, 25.82], [1.33, 7.34, 25.79], [2.96, 5.78, 27.16], [0.08, 8.87, 27.06], [1.47, 10.03, 28.54], [-1.46, 1.53, 28.48], [0.5, 6.45, 30.28], [2.71, 8.43, 29.77], [-1.8, 4.14, 30.91], [2.01, 8.07, 50.63], [-3.67, 5.34, 50.62], [-0.65, 8.36, 50.23], [-0.51, 5.55, 50.25], [2.22, 5.33, 47.6], [2.42, 8.48, 47.51], [-0.57, 5.48, 47.51], [-3.32, 5.69, 47.32], [-0.53, 5.53, 44.75], [-0.35, 8.66, 44.56], [-3.3, 5.71, 44.56], [2.78, 8.84, 44.36], [-0.34, 2.77, 41.8], [-0.16, 5.9, 41.61], [2.79, 8.85, 41.61], [0.02, 9.03, 41.41], [2.8, 8.86, 38.86], [-2.92, 6.09, 38.66], [0.03, 9.04, 38.66], [0.22, 6.27, 38.47], [3.01, 6.14, 35.9], [-2.7, 3.38, 35.92], [0.26, 6.31, 35.71], [-2.49, 6.52, 35.45], [0.35, 6.24, 32.87], [0.51, 9.45, 32.73], [-2.48, 6.58, 32.65], [-2.36, 3.8, 33.1], [4.96, 5.12, 50.63], [-0.72, 2.39, 50.62], [2.3, 5.41, 50.23], [2.44, 2.6, 50.25], [-0.73, 8.28, 47.6], [5.37, 5.53, 47.51], [2.38, 2.53, 47.51], [-0.37, 2.74, 47.32], [2.42, 2.58, 44.75], [2.6, 5.71, 44.56], [-0.35, 2.76, 44.56], [5.73, 5.89, 44.36], [-3.29, 5.72, 41.8], [2.79, 2.95, 41.61], [5.74, 5.9, 41.61], [2.97, 6.08, 41.41], [5.75, 5.91, 38.86], [0.03, 3.14, 38.66], [2.98, 6.09, 38.66], [3.17, 3.32, 38.47], [0.08, 9.06, 35.9], [0.25, 0.37, 35.65], [3.2, 3.35, 35.73], [0.41, 3.52, 35.54], [3.12, 3.44, 33.07], [3.44, 6.5, 32.58], [0.41, 3.49, 32.84], [0.66, 0.76, 32.34]], "relaxed_positions_A": [[1.15, 3.68, 6.97], [-5.56, 5.65, 8.39], [2.47, 3.3, 8.67], [-4.2, 7.34, 9.83], [4.2, 4.5, 9.74], [-0.06, 2.93, 11.09], [-2.93, 5.9, 11.2], [-1.48, 7.18, 12.52], [1.45, 4.61, 12.46], [2.95, 2.95, 13.82], [0.0, 0.0, 13.82], [-1.26, 10.33, 15.15], [1.26, 1.48, 15.15], [-2.95, 5.9, 16.49], [0.0, 2.95, 16.49], [1.48, 4.21, 17.82], [-1.48, 7.59, 17.82], [0.0, 0.0, 19.15], [2.95, 2.95, 19.15], [-4.21, 7.38, 20.49], [4.21, 4.43, 20.49], [0.0, 2.95, 21.82], [-2.95, 5.9, 21.82], [-1.48, 7.16, 23.15], [1.48, 4.64, 23.15], [2.95, 2.95, 24.49], [0.0, 0.0, 24.49], [-1.25, 10.28, 25.78], [1.23, 1.53, 25.86], [-3.05, 5.86, 27.2], [-0.08, 3.01, 27.22], [1.44, 4.21, 28.65], [-1.19, 7.34, 28.38], [-5.36, 6.29, 29.85], [-3.42, 8.09, 29.33], [-1.55, 8.55, 30.58], [1.15, 9.58, 6.97], [0.34, 5.65, 8.39], [2.47, 9.2, 8.67], [1.7, 7.34, 9.83], [-1.7, 4.5, 9.74], [-0.06, 8.84, 11.09], [2.97, 5.9, 11.2], [4.43, 7.18, 12.52], [-4.45, 4.61, 12.46], [-2.95, 2.95, 13.82], [0.0, 5.9, 13.82], [-1.26, 4.43, 15.15], [1.26, 7.38, 15.15], [2.95, 5.9, 16.49], [0.0, 8.85, 16.49], [1.48, 10.11, 17.82], [-1.48, 1.69, 17.82], [0.0, 5.9, 19.15], [-2.95, 2.95, 19.15], [1.69, 7.38, 20.49], [-1.69, 4.43, 20.49], [0.0, 8.85, 21.82], [2.95, 5.9, 21.82], [4.43, 7.16, 23.15], [-4.43, 4.64, 23.15], [-2.95, 2.95, 24.49], [0.0, 5.9, 24.49], [-1.32, 4.45, 25.82], [1.33, 7.34, 25.8], [2.95, 5.78, 27.16], [0.07, 8.86, 27.08], [1.47, 10.04, 28.54], [-1.46, 1.53, 28.49], [0.49, 6.47, 30.29], [2.69, 8.42, 29.77], [-1.84, 4.15, 30.92], [2.01, 8.06, 50.64], [-3.67, 5.33, 50.64], [-0.65, 8.35, 50.25], [-0.5, 5.54, 50.26], [2.23, 5.32, 47.62], [2.42, 8.47, 47.53], [-0.57, 5.47, 47.53], [-3.32, 5.68, 47.33], [-0.53, 5.52, 44.77], [-0.35, 8.65, 44.57], [-3.3, 5.7, 44.57], [2.79, 8.83, 44.37], [-0.34, 2.76, 41.82], [-0.16, 5.89, 41.62], [2.8, 8.84, 41.62], [0.03, 9.02, 41.43], [2.8, 8.85, 38.87], [-2.92, 6.08, 38.68], [0.04, 9.03, 38.68], [0.22, 6.26, 38.48], [3.01, 6.13, 35.93], [-2.69, 3.37, 35.93], [0.26, 6.3, 35.72], [-2.48, 6.52, 35.47], [0.36, 6.24, 32.87], [0.52, 9.44, 32.75], [-2.48, 6.57, 32.67], [-2.34, 3.8, 33.11], [4.96, 5.11, 50.64], [-0.72, 2.38, 50.64], [2.3, 5.4, 50.25], [2.45, 2.59, 50.26], [-0.72, 8.27, 47.62], [5.37, 5.52, 47.53], [2.38, 2.52, 47.53], [-0.37, 2.73, 47.33], [2.42, 2.57, 44.77], [2.6, 5.7, 44.57], [-0.35, 2.75, 44.57], [5.74, 5.88, 44.37], [-3.29, 5.71, 41.82], [2.79, 2.94, 41.62], [5.75, 5.89, 41.62], [2.98, 6.07, 41.43], [5.75, 5.9, 38.87], [0.04, 3.13, 38.68], [2.99, 6.08, 38.68], [3.17, 3.31, 38.48], [0.08, 9.05, 35.92], [0.26, 0.37, 35.65], [3.2, 3.34, 35.74], [0.42, 3.51, 35.56], [3.11, 3.42, 33.09], [3.44, 6.48, 32.59], [0.4, 3.48, 32.85], [0.65, 0.76, 32.35]], "largest_force_eV_per_A": 0.026}, "notes_on_the_results": {"warnings": ["MgSiAs₂'s bare levels, and so the dipole, are those of its partly filled plane, and may be far from a real surface's. So may the line-up, where the crystals hardly bond.", "The joined cell has rearranged, moving an atom of As in MgSiAs₂ by 1.9 Å, and another search could end elsewhere.", "The crystals have begun to react or mix, and the values include that. These atoms have lost at least half of their shortest bonds to their own crystal, and are bonded to the other: 1 As of MgSiAs₂ (from Mg to S).", "Alone, the slab of MgSiAs₂ has rearranged, moving an atom of As by 2.1 Å, much as in the joined cell. Its bare levels are that slab's, and the work is measured against it."]}, "run_times": ["structure search with the learned potential PET-MAD and D3 (128 atoms): 243 s on 16 vCPUs (Intel Xeon).", "r²SCAN+rVV10 potentials and edges of a bulk crystal in our DFT code, 2 runs (4 to 8 atoms): 8 to 14 s each on 16 vCPUs (Intel Xeon).", "HSE06 band edges of a bulk crystal in our DFT code, 2 runs (4 to 8 atoms): 9 to 16 s each on 16 vCPUs (AMD EPYC).", "r²SCAN+rVV10 relaxation of a slab in our DFT code, 3 runs (56 to 128 atoms): 43 to 148 s each on 16 vCPUs (Intel Xeon).", "r²SCAN+rVV10 single point of a slab in our DFT code, 3 runs (56 to 128 atoms): 55 to 327 s each on 16 vCPUs (Intel Xeon)."]}